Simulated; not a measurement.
{"formula": "CaAg2Si2", "space_group": "P4/nmm", "property": "plasma frequency and Fermi velocity", "method": {"name": "r²SCAN", "program": "The DFT code and BoltzTraP2 26.3.1", "known_error": "In our tests on 28 metals, its plasma frequencies missed the measured ones by 13% in the median and were mostly too high, most of all in the magnets Fe and FeSn, at 1.7 and 2.6 times the measured."}, "notes": ["BoltzTraP2 interpolated the bands from 693 irreducible k-points. The sums over the Fermi surface are at 300 K, without spin–orbit coupling. The plasma frequency is Drude's, unscreened. All electrons are taken to have one mean free path λ, which isn't calculated. Correlations that make electrons heavier are left out."], "caution": "The crystal's structure or ground state is in some doubt; see the notes after the results.", "structure": {"origin_choice": 2, "cell": {"a": 4.207, "c": 10.897}, "sites": [["Ca", "2c", 0.25, 0.25, 0.2455], ["Ag", "2a", 0.75, 0.25, 0], ["Ag", "2c", 0.25, 0.25, 0.6372], ["Si", "2b", 0.75, 0.25, 0.5], ["Si", "2c", 0.25, 0.25, 0.8632]], "relaxed_in": "r²SCAN", "starting_structure": "a guess, made by putting other elements into a structure that a learned potential had relaxed, and scaling its cell"}, "values": {"plasma_frequency_eV": 5.32, "rms_fermi_velocity_1e5_m_per_s": 7.58, "resistivity_times_mean_free_path_1e-16_ohm_m2": 13.7, "lowest_plasma_frequency_eV": 4.87, "highest_plasma_frequency_eV": 5.53, "resistivity_times_mean_free_path_along_best_axis_1e-16_ohm_m2": 12.6, "resistivity_times_mean_free_path_along_worst_axis_1e-16_ohm_m2": 16.9}, "ground_state": {"method": "r²SCAN", "program": "dft", "energy_above_hull_meV_per_atom": 157, "magnetic_order": "none"}, "notes_on_the_results": {"notes": ["The plasma frequency is 5.53 eV in the ab plane and 4.87 along c, with a root mean square of 5.32. On their own k-mesh, these sums have 0.36 states per eV and atom at the Fermi level.", "The resistivity times λ is 12.6 × 10⁻¹⁶ Ω m² in the ab plane and 16.9 along c, with a harmonic mean of 13.7.", "The remaining notes are on the crystal's structure and ground state.", "Another structure of this formula, one built by analogy with a form of CaAu₂Si₂, in space group I4/mmm, lies 147 meV per atom below the crystal."]}, "run_times": {"this_property": ["r²SCAN single point with band energies (10 atoms, 256 k-points, bands at 50 k-points): 25 s on 4 vCPUs (Intel Xeon).", "r²SCAN single point with band energies, 6 runs (10 atoms, 256 k-points): from 7 s (bands at 276 k-points) to 19 s (bands at 320 k-points) on 16 vCPUs, summing to 70 s.", "BoltzTraP2, band interpolation and Boltzmann transport, 4 runs (10 atoms, 6 bands): from 6 s (50 irreducible k-points) to 9 s (276 irreducible k-points) on 4 vCPUs (AMD EPYC), summing to 30 s.", "Together these used 22 vCPU-minutes."]}}